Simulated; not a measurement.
{"material": "amorphous Ge₃₂Se₄₄.₉S₂₃.₁", "family": "chalcogenide glasses", "design": {"Ge": 32, "As": 0, "Sb": 0, "Si": 0, "Ga": 0, "chalcogens": {"Se": 66, "S": 34}}, "nominal_atomic_percent": {"Ge": 32, "Se": 44.88, "S": 23.12}, "method": "One small cell of this glass, which a learned potential quenched from the melt. r²SCAN-D3 in the DFT code relaxed the atoms without spin, in a cell whose volume the potential had set, and HSE06 was run on the result. A gap lies between a cell's highest filled and lowest empty levels at Γ. The gap without tail states leaves about four orbitals per hundred atoms out of each band. The formation energy is from the elements' crystals, with no correction. The quench is many orders of magnitude faster than any real melt's, and the glass has no hydrogen or pores, so a deposited film may be denser or lighter. This composition may crystallise or unmix when it is really melted. In tests r²SCAN-D3 lowered the potential's resting cells by 20 to 75 meV/atom, so the potential's structures are approximate.", "check_against_measurements": "None of these values has been checked against measurements.", "atoms_in_the_cell": {"Ge": 25, "S": 18, "Se": 35}, "shows_crystalline_order": false, "formation_energy_ev_per_atom": -0.209, "r2scan_gap_ev": 0.913, "r2scan_gap_without_tail_states_ev": 1.726, "hse06_gap_ev": 1.499, "hse06_gap_without_tail_states_ev": 2.354, "relaxation": {"converged": true, "steps": 11, "energy_change_ev": -1.39, "largest_force_left_ev_per_angstrom": 0.049}, "structure_from_the_learned_potential": {"cubic_cell_side_angstrom": 13.557, "positions_angstrom": {"Ge": [[11.425, 0.097, 7.614], [3.431, 0.081, 3.172], [4.85, 8.385, 8.285], [13.341, 8.01, 10.351], [9.041, 2.909, 10.765], [9.37, 5.596, 5.333], [4.675, 11.272, 8.043], [9.825, 3.147, 7.264], [2.11, 5.587, 4.287], [7.753, 5.108, 0.035], [3.195, 13.537, 10.182], [8.66, 2.069, 0.674], [1.641, 7.707, 7.468], [10.63, 10.102, 2.924], [11.227, 13.437, 1.699], [5.048, 9.705, 1.827], [11.175, 10.742, 9.592], [11.867, 3.219, 13.0], [2.573, 8.113, 1.774], [0.098, 6.775, 13.092], [7.912, 10.099, 8.605], [2.45, 2.639, 4.242], [12.021, 12.362, 4.98], [8.034, 8.273, 3.243], [3.218, 13.223, 13.338]], "S": [[11.843, 7.377, 11.909], [1.596, 7.541, 11.587], [2.202, 0.577, 4.98], [2.352, 12.39, 1.672], [10.942, 12.989, 9.681], [3.581, 9.249, 3.441], [11.091, 11.26, 1.079], [4.328, 9.664, 6.518], [1.187, 7.37, 5.182], [6.695, 8.2, 1.474], [3.703, 2.178, 2.432], [11.881, 2.289, 7.506], [5.936, 11.768, 1.931], [13.344, 10.182, 9.761], [7.061, 8.019, 8.327], [12.652, 0.252, 3.39], [13.242, 12.638, 6.837], [3.671, 9.199, 0.129]], "Se": [[11.262, 6.582, 4.261], [5.423, 12.554, 3.918], [3.587, 6.422, 8.202], [10.007, 9.979, 11.514], [0.214, 8.082, 1.566], [4.403, 9.928, 10.016], [10.274, 7.665, 2.335], [0.324, 4.437, 13.501], [5.532, 12.869, 12.818], [9.906, 13.025, 5.899], [6.891, 11.975, 7.54], [11.316, 3.631, 10.722], [2.805, 2.01, 13.002], [8.767, 0.984, 12.143], [0.493, 3.872, 3.831], [12.466, 10.127, 4.374], [9.803, 5.479, 7.681], [2.267, 2.106, 10.704], [7.309, 6.702, 4.842], [6.58, 3.115, 0.872], [12.359, 0.887, 13.371], [10.118, 9.755, 7.742], [8.553, 10.45, 4.001], [10.129, 3.982, 0.947], [2.074, 12.071, 11.641], [3.243, 5.875, 2.164], [3.539, 4.208, 5.607], [5.534, 0.175, 10.626], [2.98, 12.909, 7.935], [9.205, 3.245, 4.964], [7.618, 4.75, 11.142], [9.024, 0.484, 2.382], [13.241, 6.655, 8.438], [8.338, 1.954, 8.662], [7.898, 10.809, 10.893]]}}, "structure_relaxed_by_dft": {"cubic_cell_side_angstrom": 13.557, "positions_angstrom": {"Ge": [[11.525, 0.066, 7.863], [3.316, 0.024, 2.923], [4.897, 8.534, 7.974], [13.362, 7.7, 10.205], [9.252, 2.869, 10.847], [9.342, 5.477, 5.399], [4.8, 11.463, 7.971], [9.995, 3.15, 7.351], [1.904, 5.475, 4.179], [8.247, 5.428, 0.032], [3.318, 0.285, 10.07], [8.505, 2.249, 0.757], [1.598, 8.086, 7.175], [10.442, 10.121, 3.222], [11.029, 13.476, 1.903], [4.887, 9.612, 1.775], [11.259, 10.613, 9.831], [11.964, 3.14, 13.149], [2.469, 8.012, 1.639], [0.078, 6.633, 12.956], [7.976, 10.078, 8.666], [2.33, 2.553, 4.111], [11.99, 12.441, 5.182], [7.859, 8.153, 3.384], [3.101, 13.358, 13.127]], "S": [[11.822, 7.024, 11.737], [1.623, 7.154, 11.44], [2.113, 0.425, 4.751], [2.294, 12.354, 1.391], [11.222, 12.887, 9.937], [3.32, 9.262, 3.311], [10.695, 11.268, 1.342], [4.426, 10.002, 6.324], [1.092, 7.339, 4.939], [6.591, 8.106, 1.589], [3.598, 2.124, 2.258], [12.023, 2.254, 7.674], [5.964, 11.583, 1.892], [13.378, 9.964, 10.037], [7.105, 8.114, 8.038], [12.567, 0.194, 3.485], [13.314, 12.633, 6.95], [3.751, 8.891, 13.551]], "Se": [[11.151, 6.715, 4.357], [5.243, 12.463, 3.763], [3.603, 6.639, 7.799], [9.967, 9.805, 11.652], [0.155, 8.242, 1.189], [4.395, 10.021, 9.795], [10.175, 7.726, 2.458], [0.333, 4.396, 0.21], [5.473, 13.131, 12.958], [9.928, 13.116, 6.146], [7.072, 12.065, 7.702], [11.633, 3.182, 10.829], [2.61, 2.132, 12.808], [8.756, 1.059, 12.3], [0.305, 3.707, 3.829], [12.286, 10.142, 4.644], [9.994, 5.515, 7.665], [1.972, 2.175, 10.507], [7.249, 6.268, 4.61], [6.739, 3.678, 1.077], [12.383, 0.813, 0.141], [10.199, 9.729, 7.911], [8.387, 10.187, 4.471], [10.234, 3.939, 1.049], [2.217, 12.148, 11.333], [3.084, 5.783, 2.075], [3.436, 4.151, 5.465], [5.518, 0.701, 10.865], [3.425, 13.374, 7.769], [9.323, 3.136, 5.068], [8.163, 4.889, 11.192], [8.821, 0.612, 2.443], [13.36, 6.605, 8.182], [8.486, 1.992, 8.747], [7.935, 10.728, 10.969]]}}, "run_times": ["a learned potential's quench at 0.5 K/ps in LAMMPS, 4 melts to a run, 4 runs (399 to 401 atoms): 4,319 to 4,826 s each on 4 vCPUs (Intel Xeon).", "a learned potential's quench of 6 small cells in LAMMPS (78 atoms): 209 s on 4 vCPUs (AMD EPYC).", "r²SCAN-D3 relaxation, 6 runs (78 atoms): 96 to 298 s each on 16 vCPUs (AMD EPYC, Intel Xeon).", "r²SCAN-D3 single point, 6 runs (78 atoms): 8 to 19 s each on 16 vCPUs (AMD EPYC).", "HSE06 single point, 6 runs (78 atoms): 25 to 57 s each on 16 vCPUs (AMD EPYC, Intel Xeon)."]}